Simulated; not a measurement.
{"formula": "Ce2SbON", "space_group": "I-4m2", "property": "orbital make-up of the electronic states", "method": {"name": "r²SCAN, with Löwdin's projections of the states", "program": "our DFT code", "known_error": "In our tests on 61 crystals, our DFT code and VASP agreed within 0.05 eV on a centre and 1 point on a share nine times in ten, but another choice of orbitals often changes a share by 10 to 60% of itself, and typically moves a centre by 0.1 eV, or by 0.3 for an early metal's d and 0.7 for a metal's p."}, "notes": ["Our DFT code projects the states on free atoms' orbitals, made orthogonal by Löwdin's method, and our own script averages over energy, so counts and shares are approximate.", "A shell's centre is the mean energy of the middle 80% of its filled states, over all its element's atoms, and its marks are the means around their 10% and 90% points. Its count includes its share of the bonds, so a formally empty shell has one too.", "What a shell has below the lowest energy that is counted, as in the 2s bands of N, O and F, is left out, so its count can be short.", "Energies are from the valence-band top, and states are counted down to −12 eV, or −17 for Sb 5s. A shell may have gaps between its marks, so its centre is a mean and needn't be a level. Weight in a distant band can pull a mark far out, and the centre too.", "The shares of the highest filled and the lowest empty state are means over any states that are degenerate with them. Those within 0.3 eV can differ, since a flatter band nearby can outweigh that state.", "The rest of the states lies in shells that aren't named, such as most elements' outer s, or in no orbital, as between the atoms. Most metals' empty p shells aren't projected on, so their neighbours' counts and shares take in part of that weight.", "The d shell of Ce is wide enough to take in part of the neighbours' states, so its weight in the filled states can be too high.", "These states are calculated without spin–orbit coupling, which would split Ce 4f and Sb 5p, and could mix or swap the make-up of the band edges.", "The remaining notes are on the crystal's structure and ground state.", "The ground state's two gaps alone don't show whether spin–orbit coupling has inverted the bands.", "With spin–orbit coupling a gap in r²SCAN is usually too narrow, unless the bands are inverted, so it needn't be nearer the real one than the gap without."], "caution": "The crystal's structure or ground state is in some doubt; see the notes after the results.", "values": {"filled_shells": {"Ce 5d": {"electrons_per_atom": 1.7, "centre_eV": -3.74, "lower_mark_eV": -6.5, "upper_mark_eV": -1.3}, "Ce 4f": {"electrons_per_atom": 1.0, "centre_eV": -1.68, "lower_mark_eV": -4.2, "upper_mark_eV": -0.2}, "Sb 5s": {"electrons_per_atom": 1.6, "centre_eV": -8.71, "lower_mark_eV": -9.2, "upper_mark_eV": -7.2}, "Sb 5p": {"electrons_per_atom": 3.6, "centre_eV": -1.68, "lower_mark_eV": -3.2, "upper_mark_eV": -0.6}, "O 2p": {"electrons_per_atom": 4.6, "centre_eV": -5.01, "lower_mark_eV": -5.5, "upper_mark_eV": -3.7}, "N 2p": {"electrons_per_atom": 3.7, "centre_eV": -3.0, "lower_mark_eV": -4.0, "upper_mark_eV": -1.9}}, "shares_within_0.3_eV_of_the_valence_band_top_percent": {"Ce 4f": 54, "Sb 5p": 34, "Ce 5d": 10, "N 2p": 1, "the rest": 1}, "shares_within_0.3_eV_of_the_conduction_band_bottom_percent": {"Ce 4f": 97, "Ce 5d": 2}, "shares_of_the_highest_filled_state_percent": {"Ce 4f": 62, "Sb 5p": 28, "Ce 5d": 7, "N 2p": 1, "O 2p": 1, "the rest": 1}, "shares_of_the_lowest_empty_state_percent": {"Ce 4f": 89, "Ce 5d": 10, "the rest": 1}}, "structure": {"cell": {"a": 3.972, "c": 12.738}, "sites": [["Ce", "4e", 0, 0, 0.3406], ["Sb", "2a", 0, 0, 0], ["O", "2c", 0, 0.5, 0.25], ["N", "2d", 0, 0.5, 0.75]], "relaxed_in": "r²SCAN", "starting_structure": "a guess, made by putting other elements into another crystal's structure, and relaxing or resizing it with learned potentials"}, "ground_state": {"method": "r²SCAN", "program": "our DFT code", "energy_above_hull_meV_per_atom": 6, "magnetic_order": "none"}, "notes_on_the_results": {"notes": ["The remaining notes are on the crystal's structure and ground state.", "The crystal lies 6 meV per atom above another structure of this formula, one from our own calculations in space group Cmme.", "In r²SCAN, a gap as narrow as this crystal's is often half the real one, or less."]}, "run_times": {"this_property": ["Our DFT code, r²SCAN single point with density of states (5 atoms, 8×8×8 k-mesh, 15×15×15 k-mesh for the density of states): 60 s on 4 vCPUs (Intel Xeon)."]}}